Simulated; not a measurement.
{"material": "Cmcm YSi(001) on R-3m CdCN₂(01-12)", "family": "metals on semiconductors and insulators", "design": {"substrate": "CdCN2", "film": "YSi", "fit": 1}, "method": "One abrupt interface between two stoichiometric slabs in vacuum, at 0 K, with the film strained to the substrate. Indices are on the axes of each space group's standard setting. Each crystal was relaxed beforehand in r²SCAN+rVV10 in VASP. The learned potential PET-MAD ranked its faces and endings, and with D3 chose the arrangement, and but for magnetic metals and some other magnets set the film's thinning and inner displacements and each slab's far face, which DFT holds as they are. r²SCAN+rVV10 in our DFT code (PAW, 480 eV, dipole correction) relaxed up to 6 Å on each side of the interface, and the same atoms of each slab alone, for up to three pairs of endings. The values are those of the pair with the highest work of separation less the cost of its two cuts, which is the potential's less what the bare slabs gain in DFT. Band edges are those of the unstrained bulk crystals in HSE06, plus any spin–orbit shift from r²SCAN in VASP, lined up by the atoms' potentials in each slab's middle, and followed to the interface along any field there.", "check_against_measurements": {"summary": "The barriers were compared with published measurements on 249 pairs, whatever face was measured and with a pair's two barriers related by its measured gap, and were 0.45 eV off for electrons and 0.53 for holes (root mean square), with the largest misses on wide gaps. Their differences between two substrates under one metal beat predicting none, though for electrons only narrowly without the gaps of over 5 eV, but those between two metals on one substrate didn't: they were 0.44 eV off against 0.38, though 70% of those measured at 0.2 eV or more had the right sign. The works were compared with those of 62 pairs, mostly from liquid drops on ceramics or glass and then raised by 28% (the median by which the solid metals' calculated surface energies exceed their liquids' measured surface tensions), and were 0.76 J/m² too high on average, most of all on nitrides, SiC and diamond, and their differences were worse than predicting none (1.04 against 0.54 J/m²). The dipole is unchecked. Where two metals' barriers were calculated to differ by 0.65 eV or more, the measured difference was typically a third of that, so a ranking of metals is the calculation's, and may not hold in real contacts. The 25 electron barriers that were calculated at 0.6 eV or less, with 1.5 eV or more for holes, were 0.5 eV too low on average. About a fifth of the library was added after this comparison: most of its magnets, ordered alloys and semimetals, every crystal of over 24 atoms, and those with Pr, Nd or a noble gas. Eleven electron barriers with those metals, seven of them Cr's, were then 0.77 eV off, or 0.43 without Cr on BN, which was 2.2 eV too low. Three more were stopped unfinished.", "properties": {"electron barrier": {"bar": "missed, with an error in a change of substrate of 0.63 eV, against a bar of 0.40 and 1.31 for predicting no change", "least_change_taken_as_resolved": "0.65 eV"}, "hole barrier": {"bar": "missed, with an error in a change of substrate of 0.80 eV, against a bar of 0.40 and 1.71 for predicting no change", "least_change_taken_as_resolved": "0.8 eV"}}, "failed": {"a barrier's change between two metals on one substrate": "an error of 0.44 eV, against a bar of 0.40 and 0.38 for predicting no change", "work of separation": "an error in a change of 1.04 J/m², against a bar of 0.45 and 0.54 for predicting no change"}}, "known_limit": "Against measurements of liquid metals on crystals with a gap, this method's works of separation did worse than predicting no change. They are those of ideal, clean faces, and can be many times the measured ones, above all on diamond, SiC and nitrides. Our DFT code often warns that a k-mesh, which is shifted off Γ, lacks the crystal's symmetry. For 107 bulk crystals with that warning, the HSE06 gaps were within 0.1 eV of VASP's. Its effect on the slabs is untested.", "warnings": ["Nothing tests how far the two crystals would react in time, or whether this interface could be grown. Other faces, endings or oxygen contents can give very different values."], "caution": "Some of these results are doubtful; see the notes after them.", "substrate": {"formula": "CdCN2", "space_group": "R-3m", "lattice_lengths_A": [3.533, 3.533, 14.586], "face": "(01-12)", "cells_in_the_ending": 1, "outer_planes_before_relaxing": "N, CdC at 0.5 Å, N at 1.0 Å, N at 2.8 Å", "on_the_relaxed_bare_face": "each element's outermost atom lies at a depth of 0.0 Å for N, 0.3 Å for C and 0.4 Å for Cd", "hse06_gap_eV": 3.6, "r2scan_rvv10_gap_without_spin_orbit_coupling_eV": 2.73, "spin_orbit_coupling_included": true, "bare_ionisation_energy_eV": 5.71, "bare_electron_affinity_eV": 2.11}, "film": {"formula": "YSi", "space_group": "Cmcm", "lattice_lengths_A": [4.276, 10.526, 3.837], "face": "(001)", "cells_in_the_ending": 1, "outer_planes_before_relaxing": "YSi, YSi at 1.9 Å", "on_the_relaxed_bare_face": "each element's outermost atom lies at a depth of 0.0 Å for Si and 0.0 Å for Y", "note": "The lattice lengths are the unstrained crystal's, and the bare levels the strained film's.", "bare_work_function_eV": 3.19}, "fit": "5 cells of YSi(001) on 6 of CdCN₂(01-12), with [010] along [01-1-1], in 111.8 Å² and 228 atoms; the film is strained by +0.2% and −0.9% in the plane and +0.5% along its normal", "values": {"electron_barrier_eV": 1.51, "hole_barrier_eV": 2.09, "work_of_separation_J_per_m2": 1.49, "shortest_distance_across_A": 2.28, "interface_dipole_eV": -0.42}, "standard_errors": {}, "definitions": {"electron_barrier_eV": "The substrate's conduction edge less the Fermi level.", "hole_barrier_eV": "The Fermi level less the substrate's valence edge.", "work_of_separation_J_per_m2": "The energy to part the interface into two relaxed slabs, with the film still strained.", "shortest_distance_across_A": "The shortest distance between an atom of the substrate and one of the film.", "interface_dipole_eV": "How far joining raises the film's levels against the substrate's, from where a common vacuum level puts them."}, "search": ["the learned potential PET-MAD, with D3's dispersion, relaxed 32 placings, and has a work of separation of 1.57 J/m² for this one", "CdCN₂ ends, before relaxing and in one cell of its face, in N, CdC at 0.5 Å, N at 1.0 Å, N at 2.8 Å", "YSi ends, before relaxing and in one cell of its face, in YSi, YSi at 1.9 Å"], "other_endings": [], "bonding": "shortest distance across 2.28 Å (Y–N, the film's atom first); contacts within 1.17 times their covalent radii and 0.7 Å of both atoms' shortest: Y–N 6.3 per nm² at 2.28–2.40 Å, Si–Cd 5.4 per nm² at 2.70–2.95 Å", "structure": {"cell_A": [[0.0, 10.545, 0.0], [-10.599, -5.273, 0.0], [0.0, 0.0, 43.2]], "symbols": "N Cd C N N Cd C N N Cd C N N Cd C N N Cd C N N Cd C N N Cd C N N Cd C N N Cd C N N Cd C N N Cd C N N Cd C N N Cd C N N Cd C N N Cd C N N Cd C N N Cd C N N Cd C N N Cd C N N Cd C N N Cd C N N Cd C N N Cd C N N Cd C N N Cd C N N Cd C N N Cd C N N Cd C N N Cd C N N Cd C N N Cd C N N Cd C N N Cd C N N Cd C N N Cd C N N Cd C N N Cd C N N Cd C N N Cd C N N Cd C N N Cd C N N Cd C N Y Si Y Si Y Si Y Si Y Si Y Si Y Si Y Si Y Si Y Si Y Si Y Si Y Si Y Si Y Si Y Si Y Si Y Si Y Si Y Si Y Si Y Si Y Si Y Si Y Si Y Si Y Si Y Si Y Si Y Si", "substrate_atoms": 168, "positions_from_the_learned_potential_A": [[-5.3, 1.88, 6.85], [-7.06, 3.27, 7.25], [-5.3, 0.7, 7.16], [-5.3, 4.78, 7.5], [-3.53, 3.13, 9.6], [-5.3, 4.62, 9.94], [-7.07, 1.98, 10.01], [-7.06, 0.82, 10.42], [-5.3, 4.31, 12.3], [-7.07, 0.54, 12.77], [-5.3, 3.17, 12.77], [-5.3, 2.04, 13.25], [-3.53, 0.22, 15.12], [-5.3, 1.72, 15.6], [-7.07, 4.36, 15.6], [-7.07, 3.22, 16.07], [-5.3, 1.4, 17.94], [-7.07, 2.91, 18.42], [-5.3, 0.27, 18.42], [-5.3, 4.41, 18.89], [-3.53, 2.64, 20.82], [-5.33, 4.16, 21.2], [-7.02, 1.49, 21.32], [-6.98, 0.37, 21.83], [-5.41, 3.78, 23.54], [-6.89, -0.09, 24.12], [-5.09, 2.71, 24.03], [-4.77, 1.65, 24.57], [-5.3, 7.15, 6.85], [-7.06, -2.0, 7.25], [-5.3, 5.98, 7.16], [-5.3, -0.49, 7.5], [-3.53, 8.4, 9.6], [-5.3, -0.65, 9.94], [-7.07, -3.29, 10.01], [-7.06, 6.09, 10.42], [-5.3, -0.96, 12.3], [-7.07, 5.81, 12.77], [-5.3, -2.1, 12.77], [-5.3, 7.31, 13.25], [-3.53, 5.49, 15.12], [-5.3, 6.99, 15.6], [-7.07, -0.91, 15.6], [-7.07, -2.05, 16.07], [-5.3, 6.68, 17.94], [-7.07, -2.37, 18.42], [-5.3, 5.54, 18.42], [-5.3, -0.86, 18.89], [-3.55, 7.81, 20.75], [-5.28, -1.13, 21.14], [-7.11, 6.76, 21.32], [-7.15, 5.64, 21.83], [-5.13, -1.52, 23.42], [-7.24, 5.18, 24.13], [-5.37, -2.6, 23.93], [-5.6, 6.87, 24.47], [-1.76, 1.88, 6.85], [-3.53, 3.27, 7.25], [-1.76, 0.7, 7.16], [-1.76, 4.78, 7.5], [-0.0, 3.13, 9.6], [-1.77, 4.62, 9.94], [-3.53, 1.98, 10.01], [-3.53, 0.82, 10.42], [-1.77, 4.31, 12.3], [-3.53, 0.54, 12.77], [-1.77, 3.17, 12.77], [-1.77, 2.04, 13.25], [-0.0, 0.22, 15.12], [-1.77, 1.72, 15.6], [-3.53, 4.36, 15.6], [-3.53, 3.22, 16.07], [-1.77, 1.4, 17.94], [-3.53, 2.91, 18.42], [-1.77, 0.27, 18.42], [-1.77, 4.41, 18.89], [-0.01, 2.64, 20.82], [-1.77, 4.14, 21.28], [-3.49, 1.51, 21.3], [-3.46, 0.37, 21.76], [-1.77, 3.72, 23.76], [-3.4, -0.13, 24.0], [-1.77, 3.08, 24.8], [-1.77, 2.46, 25.87], [-1.76, 7.15, 6.85], [-3.53, 8.54, 7.25], [-1.76, 5.98, 7.16], [-1.76, -0.49, 7.5], [-0.0, 8.4, 9.6], [-1.77, -0.65, 9.94], [-3.53, 7.25, 10.01], [-3.53, 6.09, 10.42], [-1.77, 9.58, 12.3], [-3.53, 5.81, 12.77], [-1.77, 8.45, 12.77], [-1.77, 7.31, 13.25], [-0.0, 5.49, 15.12], [-1.77, 6.99, 15.6], [-3.53, -0.91, 15.6], [-3.53, 8.5, 16.07], [-1.77, 6.68, 17.94], [-3.53, 8.18, 18.42], [-1.77, 5.54, 18.42], [-1.77, -0.86, 18.89], [-10.58, 2.54, 20.75], [-1.77, 9.39, 21.08], [-3.55, 6.73, 21.31], [-3.55, 5.62, 21.88], [-1.76, 8.9, 23.29], [-3.66, 5.29, 24.17], [-1.76, 7.83, 23.86], [-1.76, 6.77, 24.47], [-8.83, -3.39, 6.85], [-10.6, -2.0, 7.25], [-8.83, 5.98, 7.16], [-8.83, -0.49, 7.5], [-7.07, -2.14, 9.6], [-8.83, -0.65, 9.94], [-0.0, 1.98, 10.01], [-10.6, -4.45, 10.42], [-8.83, -0.96, 12.3], [0.0, 0.54, 12.77], [-8.83, -2.1, 12.77], [-8.83, -3.23, 13.25], [-7.07, 5.49, 15.12], [-8.83, -3.55, 15.6], [0.0, 4.36, 15.6], [-10.6, -2.05, 16.07], [-8.83, -3.87, 17.94], [0.0, 2.91, 18.42], [-8.83, 5.54, 18.42], [-8.83, -0.86, 18.89], [-7.06, -2.68, 20.79], [-8.81, -1.12, 21.2], [-0.04, 1.51, 21.3], [-0.07, 0.37, 21.75], [-8.72, -1.5, 23.54], [-0.14, 10.41, 24.0], [-9.05, -2.57, 24.03], [-9.37, -3.62, 24.57], [-8.83, 1.88, 6.85], [-10.6, 3.27, 7.25], [-8.83, 0.7, 7.16], [-8.83, 4.78, 7.5], [-7.07, 3.13, 9.6], [-8.83, 4.62, 9.94], [-0.0, 7.25, 10.01], [-10.6, 0.82, 10.42], [-8.83, 4.31, 12.3], [0.0, 5.81, 12.77], [-8.83, 3.17, 12.77], [-8.83, 2.04, 13.25], [-7.07, 0.22, 15.12], [-8.83, 1.72, 15.6], [0.0, 9.63, 15.6], [-10.6, 3.22, 16.07], [-8.83, 1.4, 17.94], [0.0, 8.18, 18.42], [-8.83, 0.27, 18.42], [-8.83, 4.41, 18.89], [-7.07, 2.59, 20.79], [-8.86, 4.15, 21.14], [-10.59, 1.45, 21.31], [-10.58, 0.35, 21.88], [-9.0, 3.75, 23.42], [-10.48, 0.02, 24.17], [-8.77, 2.67, 23.93], [-8.54, 1.59, 24.47], [-8.13, -1.33, 36.33], [-8.13, 5.99, 36.35], [-6.01, 6.85, 34.43], [-6.01, -0.7, 34.42], [-8.13, -1.41, 32.49], [-8.13, 6.12, 32.47], [-6.01, 6.85, 30.59], [-6.0, -0.7, 30.57], [-8.15, -1.42, 28.68], [-8.13, 6.13, 28.63], [-5.99, 6.78, 26.71], [-6.08, -0.64, 26.76], [-6.01, 3.95, 36.33], [-6.01, 0.72, 36.35], [-3.89, 1.58, 34.43], [-3.89, 4.57, 34.42], [-6.01, 3.86, 32.49], [-6.01, 0.85, 32.47], [-3.88, 1.56, 30.56], [-3.88, 4.57, 30.58], [-5.99, 3.85, 28.68], [-6.01, 0.86, 28.63], [-3.83, 1.6, 26.64], [-3.92, 4.7, 26.86], [-3.89, -1.33, 36.33], [-3.89, 5.99, 36.35], [-1.77, 6.85, 34.43], [-1.77, -0.7, 34.42], [-3.89, -1.41, 32.49], [-3.89, 6.12, 32.47], [-1.77, 6.85, 30.59], [-1.77, -0.73, 30.56], [-3.91, -1.4, 28.58], [-3.9, 6.18, 28.7], [-1.77, 6.75, 26.74], [-1.77, -0.67, 26.58], [-1.77, 3.95, 36.33], [-1.77, 0.72, 36.35], [-10.25, -3.69, 34.43], [-10.25, -0.7, 34.42], [-1.77, 3.86, 32.49], [-1.77, 0.85, 32.47], [-10.25, -3.71, 30.56], [-10.26, -0.7, 30.58], [-1.77, 3.84, 28.58], [-1.77, 0.74, 28.64], [-10.31, -3.67, 26.65], [-10.22, -0.57, 26.86], [-10.25, 3.95, 36.33], [-10.25, 0.72, 36.35], [-8.13, 1.58, 34.43], [-8.13, 4.57, 34.42], [-10.25, 3.86, 32.49], [-10.25, 0.85, 32.47], [-8.12, 1.58, 30.59], [-8.14, 4.57, 30.57], [-10.23, 3.87, 28.58], [-10.25, 0.91, 28.7], [-8.15, 1.51, 26.71], [-8.06, 4.63, 26.76]], "relaxed_positions_A": [[-5.3, 1.88, 6.85], [-7.06, 3.27, 7.25], [-5.3, 0.7, 7.16], [-5.3, 4.78, 7.5], [-3.53, 3.13, 9.6], [-5.3, 4.62, 9.94], [-7.07, 1.98, 10.01], [-7.06, 0.82, 10.42], [-5.3, 4.31, 12.3], [-7.07, 0.54, 12.77], [-5.3, 3.17, 12.77], [-5.3, 2.04, 13.25], [-3.53, 0.22, 15.12], [-5.3, 1.72, 15.6], [-7.07, 4.36, 15.6], [-7.07, 3.22, 16.07], [-5.3, 1.4, 17.94], [-7.07, 2.91, 18.42], [-5.3, 0.27, 18.42], [-5.3, 4.41, 18.89], [-3.52, 2.61, 20.79], [-5.32, 4.13, 21.23], [-7.02, 1.47, 21.27], [-6.99, 0.36, 21.79], [-5.45, 3.76, 23.5], [-6.86, -0.12, 24.17], [-5.08, 2.68, 23.96], [-4.73, 1.64, 24.5], [-5.3, 7.15, 6.85], [-7.06, -2.0, 7.25], [-5.3, 5.98, 7.16], [-5.3, -0.49, 7.5], [-3.53, 8.4, 9.6], [-5.3, -0.65, 9.94], [-7.07, -3.29, 10.01], [-7.06, 6.09, 10.42], [-5.3, -0.96, 12.3], [-7.07, 5.81, 12.77], [-5.3, -2.1, 12.77], [-5.3, 7.31, 13.25], [-3.53, 5.49, 15.12], [-5.3, 6.99, 15.6], [-7.07, -0.91, 15.6], [-7.07, -2.05, 16.07], [-5.3, 6.68, 17.94], [-7.07, -2.37, 18.42], [-5.3, 5.54, 18.42], [-5.3, -0.86, 18.89], [-3.56, 7.79, 20.71], [-5.28, -1.15, 21.17], [-7.11, 6.74, 21.27], [-7.14, 5.63, 21.79], [-5.13, -1.54, 23.4], [-7.27, 5.15, 24.17], [-5.38, -2.64, 23.89], [-5.62, 6.84, 24.42], [-1.76, 1.88, 6.85], [-3.53, 3.27, 7.25], [-1.76, 0.7, 7.16], [-1.76, 4.78, 7.5], [-0.0, 3.13, 9.6], [-1.77, 4.62, 9.94], [-3.53, 1.98, 10.01], [-3.53, 0.82, 10.42], [-1.77, 4.31, 12.3], [-3.53, 0.54, 12.77], [-1.77, 3.17, 12.77], [-1.77, 2.04, 13.25], [0.0, 0.22, 15.12], [-1.77, 1.72, 15.6], [-3.53, 4.36, 15.6], [-3.53, 3.22, 16.07], [-1.77, 1.4, 17.94], [-3.53, 2.91, 18.42], [-1.77, 0.27, 18.42], [-1.77, 4.41, 18.89], [-0.01, 2.61, 20.79], [-1.77, 4.08, 21.35], [-3.49, 1.48, 21.27], [-3.48, 0.34, 21.74], [-1.77, 3.7, 23.72], [-3.38, -0.24, 24.1], [-1.77, 3.03, 24.74], [-1.77, 2.41, 25.82], [-1.76, 7.15, 6.85], [-3.53, 8.54, 7.25], [-1.76, 5.98, 7.16], [-1.76, -0.49, 7.5], [-0.0, 8.4, 9.6], [-1.77, -0.65, 9.94], [-3.53, 7.25, 10.01], [-3.53, 6.09, 10.42], [-1.77, 9.58, 12.3], [-3.53, 5.81, 12.77], [-1.77, 8.45, 12.77], [-1.77, 7.31, 13.25], [0.0, 5.49, 15.12], [-1.77, 6.99, 15.6], [-3.53, -0.91, 15.6], [-3.53, 8.5, 16.07], [-1.77, 6.68, 17.94], [-3.53, 8.18, 18.42], [-1.77, 5.54, 18.42], [-1.77, -0.86, 18.89], [-10.57, 2.51, 20.71], [-1.77, 9.37, 21.1], [-3.55, 6.7, 21.27], [-3.54, 5.6, 21.84], [-1.77, 8.87, 23.24], [-3.68, 5.26, 24.21], [-1.77, 7.78, 23.8], [-1.77, 6.73, 24.41], [-8.83, -3.39, 6.85], [-10.6, -2.0, 7.25], [-8.83, 5.98, 7.16], [-8.83, -0.49, 7.5], [-7.07, -2.14, 9.6], [-8.83, -0.65, 9.94], [-0.0, 1.98, 10.01], [-10.6, -4.45, 10.42], [-8.83, -0.96, 12.3], [0.0, 0.54, 12.77], [-8.83, -2.1, 12.77], [-8.83, -3.23, 13.25], [-7.07, 5.49, 15.12], [-8.83, -3.55, 15.6], [0.0, 4.36, 15.6], [-10.6, -2.05, 16.07], [-8.83, -3.87, 17.94], [0.0, 2.91, 18.42], [-8.83, 5.54, 18.42], [-8.83, -0.86, 18.89], [-7.07, -2.69, 20.75], [-8.81, -1.14, 21.23], [-0.04, 1.48, 21.27], [-0.06, 0.34, 21.74], [-8.68, -1.52, 23.5], [-0.15, 10.3, 24.1], [-9.06, -2.59, 23.96], [-9.41, -3.63, 24.5], [-8.83, 1.88, 6.85], [-10.6, 3.27, 7.25], [-8.83, 0.7, 7.16], [-8.83, 4.78, 7.5], [-7.07, 3.13, 9.6], [-8.83, 4.62, 9.94], [-0.0, 7.25, 10.01], [-10.6, 0.82, 10.42], [-8.83, 4.31, 12.3], [0.0, 5.81, 12.77], [-8.83, 3.17, 12.77], [-8.83, 2.04, 13.25], [-7.07, 0.22, 15.12], [-8.83, 1.72, 15.6], [0.0, 9.63, 15.6], [-10.6, 3.22, 16.07], [-8.83, 1.4, 17.94], [0.0, 8.18, 18.42], [-8.83, 0.27, 18.42], [-8.83, 4.41, 18.89], [-7.06, 2.58, 20.75], [-8.86, 4.12, 21.17], [-10.58, 1.43, 21.27], [-10.59, 0.33, 21.84], [-9.0, 3.73, 23.4], [-10.46, -0.02, 24.21], [-8.76, 2.64, 23.89], [-8.51, 1.56, 24.42], [-8.13, -1.35, 36.35], [-8.13, 5.96, 36.37], [-6.01, 6.83, 34.44], [-6.01, -0.73, 34.43], [-8.13, -1.44, 32.51], [-8.13, 6.1, 32.49], [-6.02, 6.79, 30.6], [-6.01, -0.79, 30.59], [-8.14, -1.47, 28.68], [-8.12, 6.08, 28.6], [-5.98, 6.76, 26.7], [-6.09, -0.71, 26.73], [-6.01, 3.92, 36.35], [-6.01, 0.69, 36.37], [-3.89, 1.55, 34.44], [-3.89, 4.55, 34.43], [-6.01, 3.84, 32.51], [-6.01, 0.83, 32.49], [-3.88, 1.51, 30.53], [-3.88, 4.48, 30.6], [-6.0, 3.81, 28.68], [-6.02, 0.8, 28.6], [-3.87, 1.59, 26.62], [-3.93, 4.65, 26.83], [-3.89, -1.35, 36.35], [-3.89, 5.96, 36.37], [-1.77, 6.83, 34.44], [-1.77, -0.73, 34.43], [-3.89, -1.44, 32.51], [-3.89, 6.1, 32.49], [-1.77, 6.79, 30.6], [-1.77, -0.81, 30.55], [-3.91, -1.46, 28.56], [-3.89, 6.13, 28.66], [-1.77, 6.71, 26.69], [-1.77, -0.74, 26.52], [-1.77, 3.92, 36.35], [-1.77, 0.69, 36.37], [-10.25, -3.72, 34.44], [-10.25, -0.73, 34.43], [-1.77, 3.84, 32.51], [-1.77, 0.83, 32.49], [-10.27, -3.76, 30.54], [-10.27, -0.79, 30.6], [-1.77, 3.79, 28.56], [-1.77, 0.69, 28.59], [-10.27, -3.68, 26.62], [-10.22, -0.63, 26.83], [-10.25, 3.92, 36.35], [-10.25, 0.69, 36.37], [-8.13, 1.55, 34.44], [-8.13, 4.55, 34.43], [-10.25, 3.84, 32.51], [-10.25, 0.83, 32.49], [-8.13, 1.52, 30.6], [-8.14, 4.48, 30.59], [-10.23, 3.82, 28.56], [-10.25, 0.86, 28.66], [-8.16, 1.48, 26.7], [-8.06, 4.57, 26.73]], "largest_force_eV_per_A": 0.203}, "notes_on_the_results": {"warnings": ["The joined cell has rearranged, moving an atom of N in CdCN₂ by 1.6 Å, and another search could end elsewhere."]}, "run_times": ["structure search with the learned potential PET-MAD and D3 (228 atoms): 1,126 s on 16 vCPUs (AMD EPYC).", "r²SCAN+rVV10 potentials and edges of a bulk crystal in our DFT code (4 atoms): 4 s on 16 vCPUs (AMD EPYC).", "HSE06 band edges of a bulk crystal in our DFT code (4 atoms): 6 s on 16 vCPUs (AMD EPYC).", "r²SCAN+rVV10 relaxation of a slab in our DFT code, 3 runs (60 to 228 atoms): 106 to 1,375 s each on 16 vCPUs (AMD EPYC, Intel Xeon).", "r²SCAN+rVV10 single point of a slab in our DFT code (228 atoms): 386 s on 60 vCPUs (Intel Xeon).", "r²SCAN+rVV10 single point of a slab in our DFT code, 2 runs (60 to 168 atoms): 58 to 476 s each on 16 vCPUs (AMD EPYC)."]}